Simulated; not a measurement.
{"series": "Ordered monolayers: R = undecyl; R–COOH → RCOO* + H*", "what_changes": "the face", "about": "These values are gathered from the members' own records, and the series may have further members that aren't given here. A pair of members is compared in the methods that have both. The methods disagree on it if two put it in opposite orders, each by more than any stated margin, and it's otherwise too close to tell if one is within that margin. Signs are counted likewise. A percentage is null where the mean size is within the margin. Agreement between methods doesn't show that they're right.", "quantities": [{"quantity": "the energy of the equation, per molecule, in eV", "methods_and_checks": ["Plane-wave PAW DFT in VASP 6.6.1, at 0 K with no vibrations. rev-vdW-DF2 relaxed the structures, and r²SCAN+rVV10, optB88-vdW and BEEF-vdW are single points on those. Each member's value is that of its density nearest to close packing, of up to three, leaving out any so crowded that a sparser layer is over 0.1 eV lower per molecule and lower even per area, and if possible any with an unbound molecule. Its note gives that density, which also moves its values. These calculations missed our marks against measured monolayers, as their changes of work function are off by 69 to 87%, mostly too negative, and their energies are unchecked. A second, harder search of 55 random layers found a packing over 0.1 eV lower for 3 of them, by up to 0.3 eV (16%). It moved their changes of work function, which depend strongly on the packing, by about 0.14 eV (12%) on average, and by up to 1.6 eV."], "members": [{"member": "bare AlN(10-10)", "note": "At 4.32 molecules per nm².", "rev-vdW-DF2": -4.77, "r²SCAN+rVV10": -4.98, "optB88-vdW": -5.27, "BEEF-vdW": -4.6}, {"member": "bare Cu₂O(111)", "note": "At 3.23 molecules per nm². Protons moved as it relaxed. In each cell the molecules have given none to the face, where by the equation they give 1. The values are of the relaxed structure. One of the face's Cu has moved by 1.4 Å under the layer, and the values include that change of the face.", "rev-vdW-DF2": -2.28, "r²SCAN+rVV10": -2.38, "optB88-vdW": -2.7, "BEEF-vdW": -1.98}, {"member": "bare GaN(10-10)", "note": "At 4.06 molecules per nm².", "rev-vdW-DF2": -3.88, "r²SCAN+rVV10": -4.15, "optB88-vdW": -4.38, "BEEF-vdW": -3.58}, {"member": "bare anatase TiO₂(101)", "note": "At 5.17 molecules per nm².", "rev-vdW-DF2": -2.07, "r²SCAN+rVV10": -2.23, "optB88-vdW": -2.59, "BEEF-vdW": -1.37}, {"member": "bare monoclinic HfO₂(-111)", "note": "At 4.58 molecules per nm².", "rev-vdW-DF2": -2.86, "r²SCAN+rVV10": -3.12, "optB88-vdW": -3.35, "BEEF-vdW": -2.14}, {"member": "bare monoclinic HfO₂(001)", "note": "At 3.79 molecules per nm². One of the face's O has moved by 0.8 Å under the layer, and the values include that change of the face.", "rev-vdW-DF2": -3.18, "r²SCAN+rVV10": -3.45, "optB88-vdW": -3.69, "BEEF-vdW": -2.42}, {"member": "bare monoclinic WO₃(001)", "note": "At 3.69 molecules per nm². Protons moved as it relaxed. In each cell the molecules have given none to the face, where by the equation they give 2. The values are of the relaxed structure.", "rev-vdW-DF2": -2.14, "r²SCAN+rVV10": -2.23, "optB88-vdW": -2.63, "BEEF-vdW": -1.59}, {"member": "bare monoclinic ZrO₂(-111)", "note": "At 4.51 molecules per nm².", "rev-vdW-DF2": -2.73, "r²SCAN+rVV10": -2.95, "optB88-vdW": -3.23, "BEEF-vdW": -2.07}, {"member": "bare rutile SnO₂(110)", "note": "At 3.11 molecules per nm².", "rev-vdW-DF2": -3.1, "r²SCAN+rVV10": -3.42, "optB88-vdW": -3.57, "BEEF-vdW": -2.7}, {"member": "bare rutile TiO₂(110)", "note": "At 3.49 molecules per nm².", "rev-vdW-DF2": -2.42, "r²SCAN+rVV10": -2.6, "optB88-vdW": -2.89, "BEEF-vdW": -1.93}, {"member": "bare wurtzite ZnO(10-10)", "note": "At 4.47 molecules per nm².", "rev-vdW-DF2": -2.78, "r²SCAN+rVV10": -2.93, "optB88-vdW": -3.27, "BEEF-vdW": -2.56}, {"member": "bare α-Al₂O₃(0001)", "note": "At 5.11 molecules per nm².", "rev-vdW-DF2": -2.97, "r²SCAN+rVV10": -3.12, "optB88-vdW": -3.49, "BEEF-vdW": -2.48}], "agreement": {"margin": 0.1, "all methods": {"on_each_member's_sign": {"agree": 12, "disagree": 0}, "on_each_pair's_order": {"agree": 53, "disagree": 3, "too_close_to_tell": 10}}, "r²SCAN+rVV10 against rev-vdW-DF2": {"on_each_member's_sign": {"agree": 12, "disagree": 0}, "on_each_pair's_order": {"agree": 61, "disagree": 0, "too_close_to_tell": 5}, "mean_difference": -0.198, "mean_absolute_difference_as_percent_of_the_mean_size": 6.8, "mean_absolute_difference_in_changes_between_members_as_percent_of_their_mean_size": 10.1}, "optB88-vdW against rev-vdW-DF2": {"on_each_member's_sign": {"agree": 12, "disagree": 0}, "on_each_pair's_order": {"agree": 60, "disagree": 0, "too_close_to_tell": 6}, "mean_difference": -0.49, "mean_absolute_difference_as_percent_of_the_mean_size": 16.7, "mean_absolute_difference_in_changes_between_members_as_percent_of_their_mean_size": 3.4}, "BEEF-vdW against rev-vdW-DF2": {"on_each_member's_sign": {"agree": 12, "disagree": 0}, "on_each_pair's_order": {"agree": 56, "disagree": 1, "too_close_to_tell": 9}, "mean_difference": 0.48, "mean_absolute_difference_as_percent_of_the_mean_size": 16.4, "mean_absolute_difference_in_changes_between_members_as_percent_of_their_mean_size": 28.7}}}, {"quantity": "the change of work function, in eV", "methods_and_checks": ["Plane-wave PAW DFT in VASP 6.6.1, at 0 K with no vibrations. rev-vdW-DF2 relaxed the structures, and r²SCAN+rVV10, optB88-vdW and BEEF-vdW are single points on those. Each member's value is that of its density nearest to close packing, of up to three, leaving out any so crowded that a sparser layer is over 0.1 eV lower per molecule and lower even per area, and if possible any with an unbound molecule. Its note gives that density, which also moves its values. These calculations missed our marks against measured monolayers, as their changes of work function are off by 69 to 87%, mostly too negative, and their energies are unchecked. A second, harder search of 55 random layers found a packing over 0.1 eV lower for 3 of them, by up to 0.3 eV (16%). It moved their changes of work function, which depend strongly on the packing, by about 0.14 eV (12%) on average, and by up to 1.6 eV."], "members": [{"member": "bare AlN(10-10)", "note": "At 4.32 molecules per nm².", "rev-vdW-DF2": -0.58, "r²SCAN+rVV10": -0.55, "optB88-vdW": -0.57, "BEEF-vdW": -0.44}, {"member": "bare Cu₂O(111)", "note": "At 3.23 molecules per nm². Protons moved as it relaxed. In each cell the molecules have given none to the face, where by the equation they give 1. The values are of the relaxed structure. One of the face's Cu has moved by 1.4 Å under the layer, and the values include that change of the face.", "rev-vdW-DF2": -1.24, "r²SCAN+rVV10": -1.29, "optB88-vdW": -1.24, "BEEF-vdW": -1.16}, {"member": "bare GaN(10-10)", "note": "At 4.06 molecules per nm².", "rev-vdW-DF2": -0.84, "r²SCAN+rVV10": -0.79, "optB88-vdW": -0.83, "BEEF-vdW": -0.71}, {"member": "bare anatase TiO₂(101)", "note": "At 5.17 molecules per nm².", "rev-vdW-DF2": -0.87, "r²SCAN+rVV10": -0.8, "optB88-vdW": -0.86, "BEEF-vdW": -0.77}, {"member": "bare monoclinic HfO₂(-111)", "note": "At 4.58 molecules per nm².", "rev-vdW-DF2": -1.42, "r²SCAN+rVV10": -1.41, "optB88-vdW": -1.42, "BEEF-vdW": -1.3}, {"member": "bare monoclinic HfO₂(001)", "note": "At 3.79 molecules per nm². One of the face's O has moved by 0.8 Å under the layer, and the values include that change of the face.", "rev-vdW-DF2": -2.06, "r²SCAN+rVV10": -2.11, "optB88-vdW": -2.07, "BEEF-vdW": -2.02}, {"member": "bare monoclinic WO₃(001)", "note": "At 3.69 molecules per nm². Protons moved as it relaxed. In each cell the molecules have given none to the face, where by the equation they give 2. The values are of the relaxed structure.", "rev-vdW-DF2": -1.97, "r²SCAN+rVV10": -2.01, "optB88-vdW": -1.98, "BEEF-vdW": -1.96}, {"member": "bare monoclinic ZrO₂(-111)", "note": "At 4.51 molecules per nm².", "rev-vdW-DF2": -1.25, "r²SCAN+rVV10": -1.23, "optB88-vdW": -1.24, "BEEF-vdW": -1.13}, {"member": "bare rutile SnO₂(110)", "note": "At 3.11 molecules per nm².", "rev-vdW-DF2": -1.74, "r²SCAN+rVV10": -1.8, "optB88-vdW": -1.74, "BEEF-vdW": -1.67}, {"member": "bare rutile TiO₂(110)", "note": "At 3.49 molecules per nm².", "rev-vdW-DF2": -1.22, "r²SCAN+rVV10": -1.24, "optB88-vdW": -1.22, "BEEF-vdW": -1.12}, {"member": "bare wurtzite ZnO(10-10)", "note": "At 4.47 molecules per nm².", "rev-vdW-DF2": -0.6, "r²SCAN+rVV10": -0.52, "optB88-vdW": -0.58, "BEEF-vdW": -0.44}, {"member": "bare α-Al₂O₃(0001)", "note": "At 5.11 molecules per nm².", "rev-vdW-DF2": -0.39, "r²SCAN+rVV10": -0.32, "optB88-vdW": -0.38, "BEEF-vdW": -0.26}], "agreement": {"margin": 0.3, "all methods": {"on_each_member's_sign": {"agree": 11, "disagree": 0, "too_close_to_tell": 1}, "on_each_pair's_order": {"agree": 50, "disagree": 0, "too_close_to_tell": 16}}, "r²SCAN+rVV10 against rev-vdW-DF2": {"on_each_member's_sign": {"agree": 12, "disagree": 0}, "on_each_pair's_order": {"agree": 50, "disagree": 0, "too_close_to_tell": 16}, "mean_difference": 0.00917, "mean_absolute_difference_as_percent_of_the_mean_size": 3.9, "mean_absolute_difference_in_changes_between_members_as_percent_of_their_mean_size": 9.5}, "optB88-vdW against rev-vdW-DF2": {"on_each_member's_sign": {"agree": 12, "disagree": 0}, "on_each_pair's_order": {"agree": 50, "disagree": 0, "too_close_to_tell": 16}, "mean_difference": 0.00417, "mean_absolute_difference_as_percent_of_the_mean_size": 0.6, "mean_absolute_difference_in_changes_between_members_as_percent_of_their_mean_size": 1.6}, "BEEF-vdW against rev-vdW-DF2": {"on_each_member's_sign": {"agree": 11, "disagree": 0, "too_close_to_tell": 1}, "on_each_pair's_order": {"agree": 50, "disagree": 0, "too_close_to_tell": 16}, "mean_difference": 0.1, "mean_absolute_difference_as_percent_of_the_mean_size": 8.5, "mean_absolute_difference_in_changes_between_members_as_percent_of_their_mean_size": 7.7}}}]}